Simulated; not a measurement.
{"capacitor": "A film of tetragonal (P4mm) BaTiO₃ (001), 17 cation planes thick, ending in TiO₂, at the polar bulk's lattice, between SrO-ended SrIrO₃(001) electrodes", "model": "It's a periodic stack at 0 K, which starts as one domain with abrupt, coherent interfaces, though the search may move their outermost anions. One slab of the electrode joins the film's top to the next image's bottom, which shorts the capacitor. The cell's area is 15.7 Å², each plane has 1 of the film's cations, and the electrodes are strained onto it. All but three planes at each face of the film move sideways as one, so in its middle the octahedra can't tilt, nor the film polarise in its plane. Each electrode is centred on the fourfold axis of a simple perovskite's cell, and the stack is held to whatever symmetry it has.", "method": "Plane-wave PAW DFT in VASP 6.6.1 at 520 eV, with 6 irreducible k-points, Gaussian smearing of 0.15 eV and no spin. For each face the learned potential PET-MAD proposed structures, from the registries that keep a simple perovskite's fourfold axis, at one orientation of the electrode. The whole stack's atoms and its third cell vector were then relaxed in r²SCAN+rVV10, with PET-MAD proposing the steps. Every other method is a single point on that structure. A barrier is the distance from the Fermi level to the film's band edge, extrapolated to its outermost cations along the straight line of the electrostatic potential at its middle's atoms, whose slope is the field. In a polar (001) fluorite that line is fitted with a tail from each face, which falls to 31% a plane, so its field is the one that the middle would have without the faces' distortions. r²SCAN+rVV10's edges are those of a crystal that repeats the film's middle, on a Γ-centred mesh and without spin–orbit coupling. Each other method's edges are those, moved by its difference from r²SCAN+rVV10 in the bulk. r²SCAN+rVV10, PBEsol, LDA and RPBE, whose gaps are too small, are each self-consistent in the whole stack, as is TASK, whose gap is wider. The values with HSE06's edges keep r²SCAN+rVV10's potential and Fermi level in the stack. Here HSE06 is also self-consistent in the whole stack, electrode included, on a coarser mesh of 3 irreducible k-points, of 4×4, with its exact exchange on 2×2. Its difference from r²SCAN+rVV10 on that mesh is added to r²SCAN+rVV10's values on the usual one. A hybrid isn't reliable in metals, so neither HSE06 value is a reference for the other.", "known_errors": "These ideal interfaces miss our marks against measured ones, which are rough, oxidised and full of defects. Our 52 barriers with HSE06's edges are a mean of 0.6 eV (28%) off, counting three that we couldn't calculate as wholly wrong, and their changes between electrodes 0.47 eV (94%), with 71% of signs right. In GaN the Fermi level always came out too near the valence band, by up to 1.2 eV. In our own tests, HSE06 in the whole stack differed from its edges alone by a mean of 0.15 eV, and by up to 0.7 (25%). An electrode twice as thick moved two stacks' barriers by up to 0.07 eV (3%), and Quantum ESPRESSO matched VASP's PBEsol barriers to a mean of 0.01 eV (under 1%). Faces of nearly the same energy can have very different barriers, and the search can miss a lower one. Between HfO₂, Hf₀.₅Zr₀.₅O₂ and ZrO₂ on one electrode, beyond the usual shift between those films, 30% of the barriers differed by over 0.25 eV (14% of their mean), and the worst by 2.5 eV, which can reverse the change on switching. So such a difference may come from the face that was found, and not from the film or electrode.", "numerical_checks": "The relaxation took 6 DFT points, and left a largest force of 0.008 eV/Å. A single point with spin ended with moments of up to 0.60 µB, on Ir, and an energy 0.039 eV a cell lower. A finer k-mesh moves PBEsol's barriers by up to 0.013 eV (0.7% of its gap), and the voltage across the film from -0.564 to -0.572 V (by 1%). Spin moves r²SCAN+rVV10's barriers by up to 0.077 eV (3.4% of its gap), and the voltage across the film from -0.627 to -0.635 V (by 1%).", "doubts": ["Some of these results are doubtful; see the notes after them."], "the_film's_bulk": {"lattice": "stress-free", "atoms_in_its_cell": 5, "that_cell's_r²SCAN+rVV10_edges_A": [3.965, 3.965, 4.061], "angles_deg": [90.0, 90.0, 90.0], "gaps_eV": {"r²SCAN+rVV10": 2.23, "PBEsol": 1.83, "LDA": 1.78, "RPBE": 1.91, "TASK": 2.62, "HSE06": 3.33}, "the_polar_phase's_r²SCAN+rVV10_polarisation_across_the_film_uC_per_cm2": 34.4, "its_PBEsol_optical_permittivity": 5.65}, "the_electrodes": {"crystal": "cubic perovskite SrIrO₃", "face": "SrO-ended SrIrO₃(001)", "r²SCAN+rVV10_bulk_a_b_c_A": [3.96, 3.96, 3.96], "principal_strains_to_fit_the_film_percent": [0.1, 0.1], "atomic_planes": 7, "atoms_in_its_first_plane": {"Sr": 1, "O": 1}}, "outcome_polarised_upwards": "It stays polar, with 75% of the bulk's polarisation across its middle.", "barriers_at_the_bottom_and_top_eV": {"HSE06's edges on r²SCAN+rVV10's line-up": {"for_electrons": [1.48, 0.86], "for_holes": [1.84, 2.46]}, "r²SCAN+rVV10": {"for_electrons": [1.09, 0.46], "for_holes": [1.12, 1.75]}, "PBEsol": {"for_electrons": [0.77, 0.21], "for_holes": [1.04, 1.6]}, "LDA": {"for_electrons": [0.73, 0.16], "for_holes": [1.04, 1.6]}, "RPBE": {"for_electrons": [0.84, 0.26], "for_holes": [1.05, 1.64]}, "TASK": {"for_electrons": [1.35, 0.65], "for_holes": [1.26, 1.96]}, "HSE06 in the whole stack": {"for_electrons": [1.99, 1.34], "for_holes": [1.33, 1.98]}}, "upward_field_in_the_film_MV_per_cm": {"r²SCAN+rVV10": -1.9, "PBEsol": -1.8, "LDA": -1.8, "RPBE": -1.8, "TASK": -2.2, "HSE06 in the whole stack": -2.0}, "barriers_on_the_coarser_mesh_eV": {"r²SCAN+rVV10": {"for_electrons": [1.08, 0.47], "for_holes": [1.13, 1.74]}, "HSE06": {"for_electrons": [1.98, 1.34], "for_holes": [1.34, 1.98]}}, "notes_on_the_results": {"doubts": ["In this stack, in PBEsol, LDA and RPBE a band edge at a face is within 0.3 eV of the Fermi level or past it, which may pin those methods there.", "The whole stack's exact exchange is on a halved mesh. "]}, "run_times": ["r²SCAN+rVV10 relaxation of the film's bulk crystal in VASP (5 atoms): 494 s on 32 vCPUs (AMD EPYC).", "r²SCAN+rVV10, PBEsol, LDA, RPBE, TASK band edges of the film's bulk crystal in VASP (5 atoms): 51 s on 32 vCPUs (AMD EPYC).", "HSE06 band edges of the film's bulk crystal in VASP (5 atoms): 881 s on 32 vCPUs (AMD EPYC).", "r²SCAN+rVV10 Berry phases and PBEsol optical permittivity of the film's bulk crystal in VASP (5 atoms): 1,003 s on 32 vCPUs (AMD EPYC).", "r²SCAN+rVV10 relaxation of an electrode's bulk crystal in VASP (5 atoms): 329 s on 16 vCPUs (AMD EPYC).", "search for an interface's structure with the learned potential PET-MAD, 2 runs (35 atoms): 46 to 55 s each on 8 vCPUs (AMD EPYC).", "first relaxation of a capacitor with the learned potential PET-MAD (60 atoms): 17 s on 8 vCPUs (AMD EPYC).", "r²SCAN+rVV10 relaxation of a capacitor in VASP, with steps from PET-MAD (60 atoms): 1,407 s on 32 vCPUs (Intel Xeon).", "r²SCAN+rVV10 single point of a capacitor in VASP, with Bader charges by critic2 (60 atoms): 407 s on 32 vCPUs (AMD EPYC).", "PBEsol, LDA, RPBE single points of a capacitor in VASP (60 atoms): 330 s on 32 vCPUs (Intel Xeon).", "PBEsol single point of a capacitor in VASP (60 atoms): 339 s on 32 vCPUs (AMD EPYC).", "r²SCAN+rVV10 single point of a capacitor with spin in VASP (60 atoms): 1,128 s on 32 vCPUs (AMD EPYC).", "TASK single point of a capacitor in VASP (60 atoms): 424 s on 32 vCPUs (AMD EPYC).", "r²SCAN+rVV10 band edges and Berry phase of a crystal that repeats the film's middle in VASP (5 atoms): 88 s on 32 vCPUs (Intel Xeon).", "HSE06 single point of a capacitor in VASP, with no result as it passed its time limit: 43,204 s on 32 vCPUs (AMD EPYC).", "r²SCAN+rVV10, HSE06 single points of a capacitor in VASP (60 atoms): 21,150 s on 32 vCPUs (Intel Xeon)."]}